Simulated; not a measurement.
{"material": "C2/c Y₂SiO₅(11-1) on R-3c Al₂O₃(0001)", "family": "junctions of semiconductors and insulators", "design": {"substrate": "Al2O3", "film": "Y2SiO5", "fit": 1}, "method": "One abrupt interface between two stoichiometric slabs in vacuum, at 0 K, with the film strained to the substrate. Indices are on the axes of each space group's standard setting. Each crystal was relaxed beforehand in r²SCAN+rVV10 in VASP. The learned potential PET-MAD ranked its faces and endings, and with D3 chose the arrangement, and but for magnetic metals and some other magnets set the film's thinning and inner displacements and each slab's far face, which DFT holds as they are. r²SCAN+rVV10 in our DFT code (PAW, 480 eV, dipole correction) relaxed up to 6 Å on each side of the interface, and the same atoms of each slab alone, for up to three pairs of endings. The values are those of the pair with the highest work of separation less the cost of its two cuts, which is the potential's less what the bare slabs gain in DFT. Band edges are those of the unstrained bulk crystals in HSE06, plus any spin–orbit shift from r²SCAN in VASP, lined up by the atoms' potentials in each slab's middle, and followed to the interface along any field there.", "check_against_measurements": {"summary": "The valence offsets were compared with published measurements on 103 pairs, whatever face was measured, and the conduction offsets on 40, many of them derived from measured gaps. They were 0.91 and 0.93 eV off (root mean square). Half of the valence offsets were within 0.38 eV, but 19 missed by over 1 eV, and the worst by 3.9 eV. Sorted afterwards, those with a face that is said to be made neutral by a partly filled plane, or with a warning of a field, did no better than predicting no change, and those with a gap of over 6 eV were about 1.2 eV off. The work and the dipole are unchecked. About a fifth of the library was added after this comparison: most of its magnets, ordered alloys and semimetals, every crystal of over 24 atoms, and those with Pr, Nd or a noble gas.", "properties": {"valence offset": {"bar": "missed, with a mean error in a change of 0.92 eV, against a bar of 0.35 and 1.76 for predicting no change", "least_change_taken_as_resolved": "0.95 eV"}, "conduction offset": {"bar": "missed, with a mean error in a change of 0.70 eV, against a bar of 0.35 and 1.42 for predicting no change", "least_change_taken_as_resolved": "0.95 eV"}}}, "known_limit": "Our DFT code often warns that a k-mesh, which is shifted off Γ, lacks the crystal's symmetry. For 107 bulk crystals with that warning, the HSE06 gaps were within 0.1 eV of VASP's. Its effect on the slabs is untested.", "warnings": ["Only those faces of Y₂SiO₅ that have small cells were tried, so it may have one of lower energy.", "Nothing tests how far the two crystals would react in time, or whether this interface could be grown. Other faces, endings or oxygen contents can give very different values."], "caution": "Some of these results are doubtful; see the notes after them.", "substrate": {"formula": "Al2O3", "space_group": "R-3c", "lattice_lengths_A": [4.749, 4.749, 12.952], "face": "(0001)", "cells_in_the_ending": 1, "outer_planes_before_relaxing": "Al, O₃ at 0.8 Å, Al at 1.7 Å, Al at 2.2 Å", "on_the_relaxed_bare_face": "each element's outermost atom lies at a depth of 0.0 Å for Al and 0.2 Å for O", "hse06_gap_eV": 8.2, "r2scan_rvv10_gap_without_spin_orbit_coupling_eV": 7.18, "spin_orbit_coupling_included": false, "bare_ionisation_energy_eV": 7.6, "bare_electron_affinity_eV": -0.6}, "film": {"formula": "Y2SiO5", "space_group": "C2/c", "lattice_lengths_A": [14.412, 6.704, 10.377], "face": "(11-1)", "cells_in_the_ending": 1, "outer_planes_before_relaxing": "YO₂, YSiO₃ at 0.9 Å, Y₂O at 1.6 Å, O₂ at 2.1 Å (the cut goes through a plane of YO₃, and leaves it partly filled, with YO₂)", "on_the_relaxed_bare_face": "each element's outermost atom lies at a depth of 0.0 Å for O, 0.3 Å for Y and 1.0 Å for Si", "note": "The lattice lengths are the unstrained crystal's, and the bare levels the strained film's.", "hse06_gap_eV": 6.56, "r2scan_rvv10_gap_without_spin_orbit_coupling_eV": 5.42, "spin_orbit_coupling_included": true, "bare_ionisation_energy_eV": 6.95, "bare_electron_affinity_eV": 0.39}, "fit": "1 cell of Y₂SiO₅(11-1) on 4 of Al₂O₃(0001), with [1-10] along [10-10], in 78.1 Å² and 288 atoms; the film is strained by +3.6% and −0.6% in the plane and −1.5% along its normal", "values": {"valence_offset_eV": 0.02, "conduction_offset_eV": -1.62, "work_of_separation_J_per_m2": 1.94, "shortest_distance_across_A": 1.72, "interface_dipole_eV": -0.63, "alignment": "between types I and II, as the two valence edges are nearly level"}, "standard_errors": {}, "definitions": {"valence_offset_eV": "The film's valence edge less the substrate's.", "conduction_offset_eV": "The film's conduction edge less the substrate's.", "work_of_separation_J_per_m2": "The energy to part the interface into two relaxed slabs, with the film still strained.", "shortest_distance_across_A": "The shortest distance between an atom of the substrate and one of the film.", "interface_dipole_eV": "How far joining raises the film's levels against the substrate's, from where a common vacuum level puts them."}, "search": ["the learned potential PET-MAD, with D3's dispersion, relaxed 32 placings, and has a work of separation of 1.96 J/m² for this one", "Al₂O₃ ends, before relaxing and in one cell of its face, in Al, O₃ at 0.8 Å, Al at 1.7 Å, Al at 2.2 Å", "Y₂SiO₅ ends, before relaxing and in one cell of its face, in YO₂, YSiO₃ at 0.9 Å, Y₂O at 1.6 Å, O₂ at 2.1 Å (the cut goes through a plane of YO₃, and leaves it partly filled, with YO₂)"], "other_endings": [], "bonding": "shortest distance across 1.72 Å (O–Al, the film's atom first); contacts within 1.17 times their covalent radii and 0.7 Å of both atoms' shortest: O–Al 5.1 per nm² at 1.72–2.13 Å, Y–O 7.7 per nm² at 2.35–2.61 Å, Si–Al 1.3 per nm² at 2.52 Å", "structure": {"cell_A": [[0.0, 8.226, 0.0], [-9.498, 0.0, 0.0], [0.0, 0.0, 51.84]], "symbols": "Al O O O Al Al O O O Al Al O O O Al Al O O O Al Al O O O Al Al O O O Al Al O O O Al Al O O O Al Al O O O Al Al O O O Al Al O O O Al Al O O O Al Al O O O Al Al O O O Al Al O O O Al Al O O O Al Al O O O Al Al O O O Al Al O O O Al Al O O O Al Al O O O Al Al O O O Al Al O O O Al Al O O O Al Al O O O Al Al O O O Al Al O O O Al Al O O O Al Al O O O Al Al O O O Al Al O O O Al Al O O O Al O O Y O O Y O Si O Y Y O O O Si O O Si O O O Y Y O Si O Y O O Y O O O O Y O O Y O Si O Y Y O O O Si O O Si O O O Y Y O Si O Y O O Y O O O O Y O O Y O Si O Y Y O O O Si O O Si O O O Y Y O Si O Y O O Y O O O O Y O O Y O Si O Y Y O O O Si O O Si O O O Y Y O Si O Y O O Y O O", "substrate_atoms": 160, "positions_from_the_learned_potential_A": [[-4.75, 2.74, 6.6], [-3.95, 1.27, 6.79], [-3.87, 4.17, 6.79], [-1.68, 2.78, 6.79], [-2.37, 1.37, 7.67], [-7.12, 4.11, 7.93], [-3.11, 0.09, 8.94], [-0.9, 1.37, 8.94], [-3.11, 2.65, 8.94], [-4.75, 2.74, 9.81], [-2.37, 1.37, 10.27], [-4.02, 4.0, 11.11], [-6.2, 2.74, 11.11], [-4.02, 1.48, 11.11], [-2.37, 4.11, 11.95], [-4.75, 2.74, 12.43], [-3.1, 2.85, 13.27], [-5.67, 4.11, 13.27], [-0.73, 1.26, 13.27], [-2.37, 1.37, 14.11], [-4.75, 0.0, 14.59], [-1.65, 2.63, 15.43], [-3.83, 1.37, 15.43], [-1.65, 0.11, 15.43], [-4.75, 2.74, 16.27], [-2.37, 1.37, 16.75], [-5.48, 1.48, 17.59], [-3.29, 2.74, 17.59], [-5.48, 4.0, 17.59], [-2.41, 4.14, 18.41], [-4.75, 2.72, 18.94], [-3.98, 1.25, 19.74], [-3.8, 4.09, 19.71], [-1.5, 2.8, 19.88], [-2.42, 1.32, 20.79], [-4.74, 8.19, 21.05], [-3.15, 0.07, 21.93], [-0.85, 1.39, 22.0], [-3.08, 2.69, 21.9], [-4.8, 2.67, 22.56], [-7.12, 6.86, 6.6], [-6.32, 5.38, 6.79], [-6.25, 0.06, 6.79], [-4.05, 6.89, 6.79], [-4.75, 5.48, 7.67], [-9.5, 8.23, 7.93], [-5.49, 4.2, 8.94], [-3.27, 5.48, 8.94], [-5.49, 6.76, 8.94], [-7.12, 6.85, 9.81], [-4.75, 5.48, 10.27], [-6.4, 8.11, 11.11], [-8.58, 6.85, 11.11], [-6.4, 5.6, 11.11], [-4.75, 8.23, 11.95], [-7.12, 6.85, 12.43], [-5.48, 6.97, 13.27], [-8.04, 8.23, 13.27], [-3.1, 5.37, 13.27], [-4.75, 5.48, 14.11], [-7.12, 4.11, 14.59], [-4.02, 6.74, 15.43], [-6.2, 5.48, 15.43], [-4.02, 4.22, 15.43], [-7.12, 6.85, 16.27], [-4.75, 5.48, 16.75], [-7.85, 5.6, 17.59], [-5.67, 6.85, 17.59], [-7.85, 8.11, 17.59], [-4.75, 8.23, 18.45], [-7.1, 6.87, 18.93], [-6.44, 5.36, 19.78], [-6.22, 0.02, 19.75], [-4.04, 6.94, 19.74], [-4.76, 5.46, 20.79], [-7.06, 4.13, 21.15], [-5.46, 4.14, 21.86], [-3.25, 5.45, 21.78], [-5.45, 6.79, 21.91], [-7.03, 6.91, 22.57], [-9.5, 2.74, 6.6], [-8.69, 1.27, 6.79], [-8.62, 4.17, 6.79], [-6.43, 2.78, 6.79], [-7.12, 1.37, 7.67], [-2.37, 4.11, 7.93], [-7.86, 0.09, 8.94], [-5.65, 1.37, 8.94], [-7.86, 2.65, 8.94], [-9.5, 2.74, 9.81], [-7.12, 1.37, 10.27], [-8.77, 4.0, 11.11], [-1.45, 2.74, 11.11], [-8.77, 1.48, 11.11], [-7.12, 4.11, 11.95], [-9.5, 2.74, 12.43], [-7.85, 2.85, 13.27], [-0.92, 4.11, 13.27], [-5.48, 1.26, 13.27], [-7.12, 1.37, 14.11], [-9.5, 0.0, 14.59], [-6.4, 2.63, 15.43], [-8.58, 1.37, 15.43], [-6.4, 0.11, 15.43], [-0.0, 2.74, 16.27], [-7.12, 1.37, 16.75], [-0.73, 1.48, 17.59], [-8.04, 2.74, 17.59], [-0.73, 4.0, 17.59], [-7.07, 4.11, 18.46], [-9.5, 2.74, 18.77], [-8.81, 1.38, 19.86], [-8.72, 4.06, 19.88], [-6.42, 2.84, 19.73], [-7.05, 1.37, 20.84], [-9.49, 0.01, 21.11], [-7.9, 0.07, 21.93], [-5.57, 1.29, 21.87], [-7.86, 2.7, 21.88], [-9.48, 2.77, 21.26], [-2.37, 6.86, 6.6], [-1.57, 5.38, 6.79], [-1.5, 0.06, 6.79], [-8.8, 6.89, 6.79], [-9.5, 5.48, 7.67], [-4.75, 8.23, 7.93], [-0.74, 4.2, 8.94], [-8.02, 5.48, 8.94], [-0.74, 6.76, 8.94], [-2.37, 6.85, 9.81], [-0.0, 5.48, 10.27], [-1.65, 8.11, 11.11], [-3.83, 6.85, 11.11], [-1.65, 5.6, 11.11], [-0.0, 8.23, 11.95], [-2.37, 6.85, 12.43], [-0.73, 6.97, 13.27], [-3.29, 8.23, 13.27], [-7.85, 5.37, 13.27], [-0.0, 5.48, 14.11], [-2.37, 4.11, 14.59], [-8.77, 6.74, 15.43], [-1.45, 5.48, 15.43], [-8.77, 4.22, 15.43], [-2.37, 6.85, 16.27], [-9.5, 5.48, 16.75], [-3.1, 5.6, 17.59], [-0.92, 6.85, 17.59], [-3.1, 8.11, 17.59], [-0.01, 8.2, 18.45], [-2.39, 6.86, 18.93], [-1.61, 5.37, 19.74], [-1.45, 0.01, 19.78], [-8.77, 6.98, 19.76], [-0.01, 5.56, 20.71], [-2.43, 4.13, 21.02], [-0.84, 4.16, 22.04], [-8.01, 5.5, 21.99], [-0.73, 6.8, 21.92], [-2.46, 6.8, 22.45], [-3.55, 2.4, 45.24], [-8.53, 5.1, 45.12], [-5.6, 1.85, 44.96], [-1.59, 5.86, 44.17], [-1.16, 3.38, 44.45], [-3.41, 4.53, 44.41], [-7.34, 0.58, 44.51], [-0.36, 4.78, 44.26], [-5.68, 3.75, 44.06], [-2.15, 1.62, 43.64], [-6.99, 5.52, 43.63], [-4.76, 6.47, 43.71], [-4.78, 0.97, 43.15], [-0.23, 0.55, 43.13], [-8.09, 0.61, 43.08], [-9.21, 4.88, 42.72], [-3.28, 3.39, 42.59], [-4.33, 7.67, 42.67], [-2.73, 7.9, 42.45], [-7.77, 7.37, 42.31], [-7.62, 1.92, 42.2], [-5.51, 2.76, 41.76], [-0.74, 6.83, 41.91], [-6.66, 4.63, 41.55], [-2.66, 3.77, 41.1], [-4.95, 7.41, 41.19], [-8.68, 3.64, 40.99], [-2.38, 5.35, 40.97], [-1.33, 2.84, 40.96], [-6.83, 6.53, 40.35], [-3.86, 3.16, 40.21], [-8.9, 5.66, 40.09], [-1.2, 7.78, 39.89], [-6.26, 2.08, 39.73], [-3.32, 6.96, 39.67], [-8.8, 2.39, 39.06], [-7.73, 8.12, 39.02], [-1.45, 1.61, 39.02], [-5.16, 5.85, 38.92], [-7.46, 1.48, 38.82], [-3.43, 0.63, 38.47], [-9.41, 6.69, 38.22], [-4.61, 2.51, 38.19], [-2.46, 3.39, 37.94], [-2.36, 6.16, 37.73], [-7.4, 5.7, 37.56], [-5.77, 5.8, 37.42], [-6.93, 1.83, 37.3], [-0.83, 0.42, 37.2], [-1.98, 4.68, 37.08], [-0.36, 4.78, 36.94], [-5.39, 4.32, 36.77], [-5.29, 7.08, 36.56], [-3.14, 7.97, 36.31], [-7.84, 3.79, 36.27], [-4.33, 1.62, 36.03], [-0.29, 0.77, 35.68], [-2.6, 4.63, 35.57], [-6.31, 0.65, 35.48], [-0.02, 2.36, 35.47], [-8.45, 8.09, 35.44], [-4.43, 3.53, 34.83], [-1.5, 0.17, 34.77], [-6.55, 2.7, 34.61], [-8.33, 4.83, 34.38], [-3.89, 7.35, 34.22], [-0.95, 4.0, 34.16], [-6.43, 7.66, 33.55], [-5.36, 5.17, 33.52], [-8.57, 6.88, 33.51], [-2.78, 2.9, 33.42], [-5.09, 6.75, 33.31], [-1.05, 5.9, 32.96], [-7.04, 3.73, 32.72], [-2.24, 7.78, 32.68], [-0.09, 0.44, 32.43], [-9.49, 3.2, 32.22], [-5.02, 2.75, 32.05], [-3.4, 2.84, 31.91], [-4.55, 7.1, 31.79], [-7.95, 5.69, 31.69], [-9.11, 1.73, 31.57], [-7.48, 1.82, 31.43], [-3.02, 1.37, 31.26], [-2.92, 4.13, 31.05], [-0.77, 5.02, 30.8], [-5.47, 0.84, 30.77], [-1.96, 6.89, 30.52], [-7.41, 6.05, 30.17], [-0.23, 1.67, 30.06], [-3.94, 5.92, 29.97], [-7.15, 7.63, 29.96], [-6.08, 5.14, 29.93], [-2.06, 0.57, 29.32], [-8.62, 5.44, 29.26], [-4.18, 7.97, 29.1], [-6.03, 1.88, 28.89], [-1.53, 4.4, 28.71], [-8.08, 1.02, 28.61], [-4.03, 4.77, 27.98], [-3.06, 2.22, 28.14], [-6.24, 3.96, 28.0], [-0.47, 0.29, 27.76], [-2.72, 3.75, 27.81], [-8.17, 2.92, 27.29], [-4.69, 0.78, 27.27], [-9.43, 4.74, 27.14], [-7.29, 5.66, 26.75], [-7.37, 0.2, 26.52], [-2.66, 8.02, 26.55], [-1.04, 8.09, 26.3], [-2.18, 4.02, 26.29], [-5.44, 2.66, 26.42], [-6.83, 6.97, 25.89], [-5.23, 7.26, 25.99], [-0.46, 6.58, 25.99], [-0.63, 0.95, 25.13], [-8.02, 2.04, 25.23], [-3.37, 5.98, 25.78], [-9.43, 3.73, 24.77], [-5.16, 3.3, 24.97], [-7.41, 6.84, 24.33], [-1.71, 2.54, 23.9], [-4.98, 4.86, 25.01], [-3.9, 2.55, 24.23], [-9.5, 5.69, 23.86], [-6.35, 2.76, 24.04], [-2.15, 6.3, 24.06]], "relaxed_positions_A": [[-4.75, 2.74, 6.6], [-3.95, 1.27, 6.79], [-3.87, 4.17, 6.79], [-1.68, 2.78, 6.79], [-2.37, 1.37, 7.67], [-7.12, 4.11, 7.93], [-3.11, 0.09, 8.94], [-0.9, 1.37, 8.94], [-3.11, 2.65, 8.94], [-4.75, 2.74, 9.81], [-2.37, 1.37, 10.27], [-4.02, 4.0, 11.11], [-6.2, 2.74, 11.11], [-4.02, 1.48, 11.11], [-2.37, 4.11, 11.95], [-4.75, 2.74, 12.43], [-3.1, 2.85, 13.27], [-5.67, 4.11, 13.27], [-0.73, 1.26, 13.27], [-2.37, 1.37, 14.11], [-4.75, 0.0, 14.59], [-1.65, 2.63, 15.43], [-3.83, 1.37, 15.43], [-1.65, 0.11, 15.43], [-4.75, 2.74, 16.27], [-2.37, 1.37, 16.75], [-5.48, 1.48, 17.59], [-3.29, 2.74, 17.59], [-5.48, 4.0, 17.59], [-2.41, 4.14, 18.41], [-4.76, 2.72, 18.94], [-3.98, 1.25, 19.74], [-3.8, 4.09, 19.71], [-1.5, 2.8, 19.89], [-2.42, 1.32, 20.79], [-4.74, 8.19, 21.04], [-3.15, 0.07, 21.93], [-0.85, 1.39, 22.0], [-3.08, 2.69, 21.9], [-4.8, 2.67, 22.56], [-7.12, 6.86, 6.6], [-6.32, 5.38, 6.79], [-6.25, 0.06, 6.79], [-4.05, 6.89, 6.79], [-4.75, 5.48, 7.67], [-9.5, 8.23, 7.93], [-5.49, 4.2, 8.94], [-3.27, 5.48, 8.94], [-5.49, 6.76, 8.94], [-7.12, 6.85, 9.81], [-4.75, 5.48, 10.27], [-6.4, 8.11, 11.11], [-8.58, 6.85, 11.11], [-6.4, 5.6, 11.11], [-4.75, 8.23, 11.95], [-7.12, 6.85, 12.43], [-5.48, 6.97, 13.27], [-8.04, 8.23, 13.27], [-3.1, 5.37, 13.27], [-4.75, 5.48, 14.11], [-7.12, 4.11, 14.59], [-4.02, 6.74, 15.43], [-6.2, 5.48, 15.43], [-4.02, 4.22, 15.43], [-7.12, 6.85, 16.27], [-4.75, 5.48, 16.75], [-7.85, 5.6, 17.59], [-5.67, 6.85, 17.59], [-7.85, 8.11, 17.59], [-4.75, 8.23, 18.45], [-7.1, 6.87, 18.93], [-6.44, 5.36, 19.78], [-6.22, 0.02, 19.75], [-4.04, 6.94, 19.74], [-4.76, 5.46, 20.79], [-7.07, 4.12, 21.15], [-5.46, 4.14, 21.86], [-3.25, 5.44, 21.79], [-5.45, 6.79, 21.91], [-7.03, 6.91, 22.57], [-9.5, 2.74, 6.6], [-8.69, 1.27, 6.79], [-8.62, 4.17, 6.79], [-6.43, 2.78, 6.79], [-7.12, 1.37, 7.67], [-2.37, 4.11, 7.93], [-7.86, 0.09, 8.94], [-5.65, 1.37, 8.94], [-7.86, 2.65, 8.94], [-9.5, 2.74, 9.81], [-7.12, 1.37, 10.27], [-8.77, 4.0, 11.11], [-1.45, 2.74, 11.11], [-8.77, 1.48, 11.11], [-7.12, 4.11, 11.95], [-9.5, 2.74, 12.43], [-7.85, 2.85, 13.27], [-0.92, 4.11, 13.27], [-5.48, 1.26, 13.27], [-7.12, 1.37, 14.11], [-9.5, 0.0, 14.59], [-6.4, 2.63, 15.43], [-8.58, 1.37, 15.43], [-6.4, 0.11, 15.43], [0.0, 2.74, 16.27], [-7.12, 1.37, 16.75], [-0.73, 1.48, 17.59], [-8.04, 2.74, 17.59], [-0.73, 4.0, 17.59], [-7.07, 4.11, 18.46], [-9.49, 2.74, 18.77], [-8.81, 1.37, 19.86], [-8.71, 4.06, 19.88], [-6.42, 2.84, 19.74], [-7.06, 1.37, 20.84], [-9.49, 0.0, 21.11], [-7.9, 0.06, 21.93], [-5.57, 1.29, 21.87], [-7.86, 2.7, 21.88], [-9.48, 2.77, 21.27], [-2.37, 6.86, 6.6], [-1.57, 5.38, 6.79], [-1.5, 0.06, 6.79], [-8.8, 6.89, 6.79], [-9.5, 5.48, 7.67], [-4.75, 8.23, 7.93], [-0.74, 4.2, 8.94], [-8.02, 5.48, 8.94], [-0.74, 6.76, 8.94], [-2.37, 6.85, 9.81], [-0.0, 5.48, 10.27], [-1.65, 8.11, 11.11], [-3.83, 6.85, 11.11], [-1.65, 5.6, 11.11], [0.0, 8.23, 11.95], [-2.37, 6.85, 12.43], [-0.73, 6.97, 13.27], [-3.29, 8.23, 13.27], [-7.85, 5.37, 13.27], [0.0, 5.48, 14.11], [-2.37, 4.11, 14.59], [-8.77, 6.74, 15.43], [-1.45, 5.48, 15.43], [-8.77, 4.22, 15.43], [-2.37, 6.85, 16.27], [-9.5, 5.48, 16.75], [-3.1, 5.6, 17.59], [-0.92, 6.85, 17.59], [-3.1, 8.11, 17.59], [-0.01, 8.2, 18.45], [-2.39, 6.86, 18.93], [-1.61, 5.36, 19.74], [-1.45, 0.01, 19.79], [-8.77, 6.98, 19.76], [-0.01, 5.56, 20.71], [-2.43, 4.12, 21.02], [-0.84, 4.16, 22.04], [-8.01, 5.5, 22.0], [-0.74, 6.79, 21.92], [-2.46, 6.8, 22.45], [-3.55, 2.41, 45.24], [-8.54, 5.11, 45.12], [-5.61, 1.86, 44.96], [-1.6, 5.87, 44.17], [-1.16, 3.4, 44.45], [-3.42, 4.54, 44.4], [-7.35, 0.6, 44.51], [-0.36, 4.79, 44.25], [-5.68, 3.76, 44.06], [-2.15, 1.63, 43.63], [-6.99, 5.53, 43.63], [-4.76, 6.48, 43.71], [-4.79, 0.98, 43.14], [-0.24, 0.57, 43.12], [-8.1, 0.62, 43.08], [-9.21, 4.89, 42.72], [-3.28, 3.4, 42.58], [-4.33, 7.68, 42.67], [-2.73, 7.91, 42.45], [-7.78, 7.38, 42.3], [-7.62, 1.93, 42.2], [-5.51, 2.77, 41.75], [-0.74, 6.84, 41.91], [-6.67, 4.64, 41.55], [-2.67, 3.78, 41.1], [-4.96, 7.42, 41.19], [-8.68, 3.65, 40.99], [-2.39, 5.36, 40.97], [-1.34, 2.85, 40.96], [-6.83, 6.54, 40.34], [-3.87, 3.17, 40.2], [-8.9, 5.67, 40.08], [-1.21, 7.79, 39.88], [-6.26, 2.09, 39.72], [-3.33, 6.97, 39.66], [-8.81, 2.4, 39.05], [-7.73, 8.14, 39.02], [-1.45, 1.62, 39.02], [-5.16, 5.86, 38.92], [-7.47, 1.49, 38.81], [-3.43, 0.64, 38.46], [-9.42, 6.7, 38.22], [-4.62, 2.52, 38.18], [-2.47, 3.41, 37.93], [-2.37, 6.17, 37.73], [-7.4, 5.71, 37.55], [-5.78, 5.81, 37.41], [-6.93, 1.84, 37.3], [-0.83, 0.43, 37.19], [-1.99, 4.69, 37.07], [-0.36, 4.79, 36.93], [-5.4, 4.33, 36.76], [-5.3, 7.09, 36.55], [-3.14, 7.98, 36.3], [-7.85, 3.81, 36.27], [-4.33, 1.63, 36.02], [-0.29, 0.79, 35.68], [-2.6, 4.64, 35.57], [-6.32, 0.66, 35.47], [-0.03, 2.37, 35.47], [-8.46, 8.1, 35.44], [-4.44, 3.54, 34.83], [-1.5, 0.18, 34.77], [-6.56, 2.71, 34.61], [-8.33, 4.84, 34.37], [-3.89, 7.36, 34.22], [-0.95, 4.01, 34.15], [-6.43, 7.67, 33.54], [-5.36, 5.18, 33.51], [-8.57, 6.89, 33.51], [-2.79, 2.91, 33.41], [-5.1, 6.76, 33.3], [-1.06, 5.91, 32.95], [-7.04, 3.74, 32.71], [-2.24, 7.79, 32.68], [-0.09, 0.45, 32.42], [-9.49, 3.21, 32.22], [-5.03, 2.76, 32.04], [-3.4, 2.85, 31.91], [-4.56, 7.12, 31.79], [-7.96, 5.7, 31.68], [-9.11, 1.74, 31.57], [-7.49, 1.83, 31.43], [-3.02, 1.38, 31.25], [-2.92, 4.14, 31.05], [-0.77, 5.03, 30.8], [-5.47, 0.85, 30.76], [-1.96, 6.9, 30.51], [-7.42, 6.06, 30.17], [-0.23, 1.69, 30.06], [-3.94, 5.93, 29.96], [-7.15, 7.64, 29.96], [-6.08, 5.15, 29.93], [-2.06, 0.58, 29.32], [-8.63, 5.46, 29.26], [-4.18, 7.98, 29.1], [-6.03, 1.89, 28.89], [-1.53, 4.42, 28.7], [-8.08, 1.04, 28.6], [-4.03, 4.77, 27.98], [-3.06, 2.23, 28.13], [-6.24, 3.97, 27.99], [-0.47, 0.31, 27.76], [-2.72, 3.76, 27.79], [-8.17, 2.93, 27.29], [-4.69, 0.78, 27.26], [-9.43, 4.75, 27.14], [-7.29, 5.67, 26.75], [-7.37, 0.21, 26.53], [-2.66, 8.02, 26.55], [-1.04, 8.1, 26.3], [-2.19, 4.04, 26.27], [-5.45, 2.66, 26.42], [-6.83, 6.98, 25.89], [-5.23, 7.27, 25.99], [-0.44, 6.6, 25.99], [-0.63, 0.97, 25.13], [-8.03, 2.05, 25.22], [-3.4, 5.99, 25.76], [-9.42, 3.74, 24.79], [-5.16, 3.3, 24.98], [-7.41, 6.86, 24.33], [-1.71, 2.57, 23.91], [-5.02, 4.86, 25.03], [-3.89, 2.57, 24.23], [-9.49, 5.71, 23.86], [-6.34, 2.74, 24.03], [-2.14, 6.3, 24.07]], "largest_force_eV_per_A": 0.07}, "notes_on_the_results": {"warnings": ["Y₂SiO₅'s bare levels, and so the dipole, are those of its partly filled plane, and may be far from a real surface's. So may the line-up, where the crystals hardly bond.", "The joined cell has rearranged, moving an atom of Al in Al₂O₃ by 1.5 Å and an atom of O in Y₂SiO₅ by 1.4 Å, and another search could end elsewhere."]}, "run_times": ["structure search with the learned potential PET-MAD and D3 (288 atoms): 1,285 s on 16 vCPUs (AMD EPYC).", "r²SCAN+rVV10 potentials and edges of a bulk crystal in our DFT code, 2 runs (10 to 32 atoms): 8 to 22 s each on 16 vCPUs (AMD EPYC, Intel Xeon).", "HSE06 band edges of a bulk crystal in our DFT code (10 atoms): 20 s on 16 vCPUs (Intel Xeon).", "HSE06 band edges of a bulk crystal in our DFT code (32 atoms): 7 s on 60 vCPUs (AMD EPYC).", "r²SCAN+rVV10 relaxation of a slab in our DFT code, 3 runs (128 to 288 atoms): 67 to 424 s each on 16 vCPUs (AMD EPYC, Intel Xeon).", "r²SCAN+rVV10 single point of a slab in our DFT code, 3 runs (128 to 288 atoms): 50 to 252 s each on 16 vCPUs (AMD EPYC)."]}